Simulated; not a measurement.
{"series": "The size of vanadium on a site of Hf in crystals with a gap, at the charge 0", "what_changes": "the host", "about": "These values are gathered from the members' own records, and the series may have further members that aren't given here. A pair of members is compared in the methods that have both. The methods disagree on it if two put it in opposite orders, each by more than any stated margin, and it's otherwise too close to tell if one is within that margin. Signs are counted likewise. A percentage is null where the mean size is within the margin. Agreement between methods doesn't show that they're right.", "quantities": [{"quantity": "the relaxation volume, in Å³", "methods_and_checks": ["Plane-wave PAW DFT, from supercells' stresses, with each method on its own lattice. Against measurements, and as a share of their mean size, HSE06 missed the volumes of 12 dopants in Si, Ge, GaAs and diamond by 20% on average, the pressure shifts of 16 levels in Si, Ge, GaAs and InP by 19%, and the traceless dipoles of 6 defects in Si and diamond by 26%, with every clear sign right. Most of those levels' shifts are largely the band's own. No other host was checked, and so no oxide or nitride."], "members": [{"member": "monoclinic HfO2", "HSE06": -5.7, "DD-r²SCAN": -5.7, "r²SCAN": -5.6}, {"member": "zircon-type HfSiO4", "HSE06": -7.7, "DD-r²SCAN": -7.8, "r²SCAN": -7.0}], "agreement": {"margin": 0.7, "all methods": {"on_each_member's_sign": {"agree": 2, "disagree": 0}, "on_each_pair's_order": {"agree": 1, "disagree": 0}}, "DD-r²SCAN against HSE06": {"on_each_member's_sign": {"agree": 2, "disagree": 0}, "on_each_pair's_order": {"agree": 1, "disagree": 0}, "mean_difference": -0.05, "mean_absolute_difference_as_percent_of_the_mean_size": 0.7, "mean_absolute_difference_in_changes_between_members_as_percent_of_their_mean_size": 5.0}, "r²SCAN against HSE06": {"on_each_member's_sign": {"agree": 2, "disagree": 0}, "on_each_pair's_order": {"agree": 1, "disagree": 0}, "mean_difference": 0.4, "mean_absolute_difference_as_percent_of_the_mean_size": 6.0, "mean_absolute_difference_in_changes_between_members_as_percent_of_their_mean_size": 30.0}}}]}